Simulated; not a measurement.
{"material": "amorphous Si₈₂Al₁₈ oxide", "family": "silicate, aluminate and oxynitride glasses", "design": {"Al": 18, "Mg": 0, "Sr": 0, "La": 0, "Y": 0, "Sc": 0, "Ta": 0, "Ti": 0, "nitrogen": 0}, "nominal_atomic_percent": {"Si": 28.18, "Al": 6.19, "O": 65.64}, "method": "One small cell of this glass, which a learned potential quenched from the melt. r²SCAN in the DFT code relaxed the atoms without spin, in a cell whose volume the potential had set, and HSE06 was run on the result. A gap lies between a cell's highest filled and lowest empty levels at Γ, so tail and defect states count. The formation energy is from the elements' crystals and O₂ and N₂ molecules, with no correction. The quench is many orders of magnitude faster than any real melt's, and the glass has no hydrogen or pores, so a deposited film may be denser or lighter. This composition may crystallise or unmix when it is really melted.", "check_against_measurements": "None of these values has been checked against measurements.", "atoms_in_the_cell": {"Al": 4, "O": 52, "Si": 23}, "shows_crystalline_order": false, "formation_energy_ev_per_atom": -2.936, "r2scan_gap_ev": 5.325, "hse06_gap_ev": 6.45, "relaxation": {"converged": true, "steps": 7, "energy_change_ev": -0.073, "largest_force_left_ev_per_angstrom": 0.043}, "structure_from_the_learned_potential": {"cubic_cell_side_angstrom": 10.568, "positions_angstrom": {"Al": [[3.507, 10.239, 3.67], [4.506, 4.872, 10.297], [3.288, 3.625, 2.174], [5.175, 7.555, 8.601]], "O": [[5.211, 6.581, 2.585], [1.953, 7.528, 5.615], [4.334, 6.506, 5.219], [1.628, 3.567, 2.517], [6.596, 6.808, 8.037], [2.712, 6.656, 3.215], [3.285, 5.161, 1.124], [0.297, 2.661, 10.141], [4.319, 8.757, 3.805], [3.734, 7.276, 7.674], [7.22, 5.15, 6.064], [10.122, 8.616, 4.765], [0.621, 9.382, 1.211], [5.815, 2.822, 5.574], [8.949, 8.14, 1.106], [8.089, 7.548, 5.995], [1.244, 9.838, 6.406], [6.679, 3.546, 7.979], [6.291, 8.418, 1.278], [4.791, 0.111, 0.34], [3.877, 1.051, 4.592], [3.52, 4.622, 8.959], [0.974, 5.344, 8.617], [0.316, 0.694, 8.437], [6.138, 1.158, 3.526], [7.431, 10.015, 10.286], [7.924, 10.251, 2.245], [5.184, 6.579, 10.277], [6.144, 1.369, 9.133], [2.816, 0.177, 1.959], [0.959, 6.827, 1.293], [10.287, 3.279, 4.198], [1.834, 2.872, 8.056], [5.382, 9.253, 8.839], [9.632, 3.302, 1.685], [8.405, 2.881, 6.159], [2.537, 5.123, 6.6], [3.488, 7.805, 1.058], [7.605, 9.74, 4.76], [0.432, 1.189, 2.546], [9.552, 5.021, 10.239], [1.689, 9.655, 3.784], [3.69, 2.504, 0.928], [10.422, 7.493, 9.676], [8.67, 1.391, 4.025], [8.217, 2.752, 10.035], [2.335, 0.932, 9.98], [9.215, 9.848, 6.881], [4.458, 3.339, 3.402], [9.12, 6.02, 7.82], [5.836, 3.797, 10.42], [10.494, 1.398, 5.935]], "Si": [[3.144, 6.618, 6.344], [1.198, 10.39, 2.302], [0.01, 0.178, 6.963], [7.726, 6.371, 7.025], [10.506, 7.962, 0.671], [1.113, 8.813, 5.179], [0.235, 2.851, 2.712], [2.223, 4.472, 8.062], [7.695, 9.186, 1.076], [5.092, 7.386, 1.154], [10.145, 5.987, 9.066], [1.236, 1.821, 9.148], [6.7, 2.874, 9.443], [6.968, 3.593, 6.411], [3.472, 0.982, 0.57], [9.441, 2.276, 5.11], [7.528, 0.352, 3.638], [5.049, 2.148, 4.291], [2.519, 6.576, 1.62], [9.535, 3.443, 0.078], [5.939, 10.447, 9.733], [4.197, 7.147, 3.761], [8.728, 8.942, 5.606]]}}, "structure_relaxed_by_dft": {"cubic_cell_side_angstrom": 10.568, "positions_angstrom": {"Al": [[3.539, 10.253, 3.665], [4.509, 4.843, 10.299], [3.265, 3.624, 2.197], [5.185, 7.552, 8.605]], "O": [[5.227, 6.578, 2.587], [1.994, 7.562, 5.602], [4.367, 6.525, 5.227], [1.591, 3.54, 2.481], [6.598, 6.81, 8.023], [2.728, 6.624, 3.231], [3.293, 5.164, 1.145], [0.312, 2.676, 10.124], [4.326, 8.754, 3.769], [3.74, 7.285, 7.678], [7.206, 5.16, 6.048], [10.133, 8.642, 4.758], [0.628, 9.379, 1.197], [5.835, 2.807, 5.56], [8.953, 8.148, 1.105], [8.125, 7.544, 6.011], [1.261, 9.857, 6.395], [6.663, 3.578, 7.973], [6.284, 8.415, 1.234], [4.808, 0.158, 0.35], [3.824, 1.075, 4.613], [3.512, 4.632, 8.964], [0.974, 5.342, 8.618], [0.333, 0.705, 8.422], [6.063, 1.089, 3.539], [7.45, 10.067, 10.323], [7.904, 10.219, 2.289], [5.189, 6.552, 10.284], [6.142, 1.361, 9.099], [2.82, 0.197, 1.955], [0.96, 6.829, 1.313], [10.264, 3.27, 4.178], [1.845, 2.885, 8.029], [5.4, 9.245, 8.891], [9.594, 3.252, 1.667], [8.417, 2.911, 6.184], [2.549, 5.145, 6.593], [3.497, 7.794, 1.066], [7.591, 9.727, 4.798], [0.412, 1.164, 2.552], [9.554, 5.003, 10.253], [1.716, 9.652, 3.769], [3.685, 2.525, 0.936], [10.414, 7.476, 9.685], [8.593, 1.409, 4.048], [8.222, 2.734, 9.99], [2.354, 0.96, 9.957], [9.238, 9.844, 6.886], [4.442, 3.347, 3.422], [9.102, 5.993, 7.841], [5.841, 3.77, 10.42], [10.486, 1.403, 5.917]], "Si": [[3.167, 6.633, 6.342], [1.212, 10.387, 2.3], [0.021, 0.184, 6.949], [7.728, 6.357, 7.025], [10.509, 7.953, 0.669], [1.122, 8.826, 5.171], [0.201, 2.833, 2.7], [2.228, 4.485, 8.051], [7.695, 9.19, 1.084], [5.103, 7.362, 1.151], [10.135, 5.961, 9.073], [1.248, 1.84, 9.121], [6.7, 2.864, 9.418], [6.969, 3.602, 6.405], [3.473, 1.016, 0.557], [9.414, 2.284, 5.114], [7.483, 0.33, 3.677], [5.022, 2.146, 4.308], [2.527, 6.583, 1.634], [9.529, 3.422, 0.061], [5.956, 10.462, 9.75], [4.211, 7.14, 3.756], [8.741, 8.94, 5.619]]}}, "run_times": ["a learned potential's quench at 7 K/ps in LAMMPS, 4 melts to a run, 4 runs (399 to 401 atoms): 4,444 to 4,492 s each on 4 vCPUs (AMD EPYC).", "a learned potential's quench of 6 small cells in LAMMPS (79 atoms): 210 s on 4 vCPUs (AMD EPYC).", "r²SCAN relaxation, 6 runs (79 to 81 atoms): 14 to 85 s each on 16 vCPUs (AMD EPYC, Intel Xeon).", "r²SCAN single point, 6 runs (79 to 81 atoms): 8 to 16 s each on 16 vCPUs (AMD EPYC).", "HSE06 single point, 6 runs (79 to 81 atoms): 15 to 22 s each on 16 vCPUs (AMD EPYC, Intel Xeon)."]}